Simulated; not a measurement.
{"reaction": "Cu(iPr-amd) + TiCl4 → CuCl + Ti(iPr-amd)Cl3", "what": "Exchange of ligands in the gas: iPr-amd on Cu changes places with Cl on the Ti of TiCl4.", "abbreviations": {"iPr-amd": "N,N'-diisopropylacetamidinate, C8H17N2"}, "about": "One reaction of two uncharged molecules in the gas. The first is a precursor for atomic layer or chemical vapour deposition, a fragment of one or the product of its earlier exchanges, and the other a co-reactant, etchant, by-product or radical that it may meet. Such reactions run where doses overlap, and are only analogues of those on a surface. The reaction was listed by rule, so the same pair may react faster in another way, and its molecules may never have been made. Each is taken as a monomer, though some, such as BH3 and many of Al's, dimerise. Formulas show which atoms are joined, and no multiple bonds.", "method": {"program": "PySCF 2.15.1, in Gaussian basis sets with density fitting. Elements beyond Kr have scalar-relativistic core potentials, and lighter ones no relativity.", "search": "The learned potential OrbMol-v2 searched each molecule's shapes, conformers and spins. It sought the path from random guesses with the bonds half made, and by drawing the free molecules together, and followed each saddle down on both sides. Isomers of one complex are taken to interconvert freely.", "structures": "The lowest few forms of each molecule and the lowest path's saddles were relaxed in ωB97X-D3(BJ), in def2-TZVP with def2-SVP on C and H. So were that path's intermediates, and the reactants' complex and the deepest one where the potential binds them by over 34 kJ/mol, in one whole spin. That functional also gave the harmonic vibrations (by finite differences), the dipoles, the Mayer bond orders and the Hirshfeld charges, whose free atoms are spherical, spin-restricted Hartree–Fock ones.", "energies": "Single points on those structures in def2-TZVPD, with no counterpoise correction. ωB97M-V is the main method, and each molecule has the spin that is lowest in it. Open shells are unrestricted, and so is a singlet saddle, pair's complex or molecule with a partly filled d shell, where ωB97X-D3(BJ) finds that lower. Those states were tested for stability only in that functional, from which the others start. The d⁰ molecules of Cr, Ru and Os were tested too, unless a doubt says otherwise, but are taken as open shells only where all four functionals prefer that by 8 kJ/mol or more, since exact exchange favours it. Other singlet molecules are restricted and untested. r²SCAN has no exact exchange, and usually puts barriers too low. Spin–orbit coupling is left out, but for the levels of free O, OH and halogen atoms, which are from separate first-order PBE0 runs in our DFT code.", "thermal_terms": "Ideal gases at 1 bar, of rigid rotors with unscaled harmonic vibrations, each in one conformer. The entropy of modes under about 100 cm⁻¹ is damped by Grimme's formula. All the methods share these terms.", "rates": "Transition-state theory from the free reactants over each saddle, with Eckart's tunnelling. That is in series with their meeting, as hard spheres 5 Å across, and with the products' parting, by detailed balance with such a meeting (or for a single product, with its falling apart at kT/h). They're forward rates, in the limit of high pressure, with any complex in a steady state. An error of 10 kJ/mol changes one eightfold at 300 °C. The shared entropies' error can be tenfold too, and isn't in the spread."}, "known_errors": ["Against measurements on small molecules, ωB97M-V missed three of our five marks. Its reaction enthalpies are off by 7 kJ/mol on average (8%) in 27 cases with no transition metal, which passed, and by 20 (24%) in 14 with one, which missed. Its 16 rates of abstraction are off threefold on average, which passed. Its 12 other rates are off twentyfold, and their changes between like cases by 106%, which missed. The worst are its only two of transition metals: Ti(NMe2)4 with NH3 is ten million times too slow, for no known reason, and Fe(CO)4 with H2, which changes spin, 20,000 times too fast. Its 20 activation energies are off by 7 kJ/mol (42%), which missed. In that order CCSD(T), which lacks that Ti case, is off by 6%, 16%, elevenfold, eightfold and 21%. Four more cases have no calculated rate. Nearly all the rates are of silanes and germanes, and none is of Mo, W, Ru, Rh or Ir, nor of an exchange between centres, a silylation, an addition to an oxo or a transfer of O.", "In 47 random cases with a rate, most of them small, a separate search from other random starts gave one over ten times higher in 1 (2%), by 300,000 times, and over ten times lower in 2.", "DFT refines only the potential's lowest saddle for a stage, unless that fails. "], "molecules": {"Cu(iPr-amd)": {"spin": "singlet", "reacting_bonds": ["Cu–N 2.02 Å, order 0.49; summed over that group's 2 donor atoms, 0.97"], "charges_e": ["Cu +0.36"], "dipole_D": 0.46, "symmetry_number": 2}, "TiCl4": {"spin": "singlet", "reacting_bonds": ["Ti–Cl 2.16 Å, order 1.20"], "dipole_D": 0.0, "symmetry_number": 12}, "CuCl": {"spin": "singlet", "reacting_bonds": ["Cu–Cl 2.08 Å, order 0.94"], "charges_e": ["Cu +0.42"], "dipole_D": 5.57, "symmetry_number": 1}, "Ti(iPr-amd)Cl3": {"spin": "singlet", "reacting_bonds": ["Ti–N 2.01 Å, order 0.73; summed over that group's 2 donor atoms, 1.32"], "dipole_D": 7.13, "symmetry_number": 1}}, "reaction_enthalpy_at_298_K_kJ_mol": {"ωB97M-V": -81.1, "PW6B95-D3(BJ)": -77.2, "PBE0-D3(BJ)": -77.7, "r²SCAN-D4": -56.9, "range": "24.2 kJ/mol, 33% of their mean size", "signs": "agree"}, "of_which_zero_point_kJ_mol": 3.0, "reaction_entropy_at_298_K_J_mol_K": -11.7, "ωB97M-V_reaction_free_energy_at_1_bar_kJ_mol": {"100 °C": -76.6, "200 °C": -75.3, "300 °C": -74.2, "400 °C": -73.0}, "paths": [{"whole_spin": "singlet", "tries": 100, "path": "The lowest found. A lower one may exist.", "stages": [{"no_barrier": "On the potential the free reactants can fall together into the products' complex with no barrier. ωB97X-D3(BJ) single points at 22 places on that approach, from +5 to -279 kJ/mol over those molecules in their lowest spins, show none over 4 kJ/mol, though one between two of them wouldn't show, and that functional and basis tend to bind more than ωB97M-V does."}], "lowest_complexes_found": [{"what": "the products' complex", "enthalpy_over_the_free_reactants_at_298_K_kJ_mol": {"ωB97M-V": -231.7, "PW6B95-D3(BJ)": -240.8, "PBE0-D3(BJ)": -235.7, "r²SCAN-D4": -238.1, "range": "9.1 kJ/mol, 4% of their mean size", "signs": "agree"}, "entropy_at_298_K_J_mol_K": -181.8, "parting": ["Cu–N 3.00 Å, order 0.00", "Ti–Cl 4.06 Å, order 0.03"], "forming": ["Cu–Cl 2.11 Å, order 0.86", "Ti–N 1.97 Å, order 0.80; summed over that group's 2 donor atoms, 1.52"], "other_bonds_between_the_two": ["Cu–Ti 2.73 Å, order 0.17", "Cu–Cl 2.19 Å, order 0.55"], "charge_on_the_first_reactants_atoms_e": 0.45}, {"what": "the reactants' complex", "enthalpy_over_the_free_reactants_at_298_K_kJ_mol": {"ωB97M-V": -93.0, "PW6B95-D3(BJ)": -107.4, "PBE0-D3(BJ)": -113.3, "r²SCAN-D4": -148.8, "range": "55.8 kJ/mol, 48% of their mean size", "signs": "agree"}, "entropy_at_298_K_J_mol_K": -174.5, "parting": ["Cu–N 1.96 Å, order 0.65; summed over that group's 2 donor atoms, 1.13", "Ti–Cl 2.24 Å, order 0.80"], "forming": ["Cu–Cl 2.17 Å, order 0.58", "Ti–N 3.86 Å, order 0.03; summed over that group's 2 donor atoms, 0.08"], "other_bonds_between_the_two": ["Cu–Ti 2.62 Å, order 0.38"], "charge_on_the_first_reactants_atoms_e": 0.08}]}], "rates": {"no_saddle": "The methods enter only by the reaction's free energy, so their agreement says nothing of the rate's error.", "°C": [100, 200, 300, 400], "log10_rate_constant_cm3_per_molecule_and_s": {"hard spheres": [-9.7, -9.6, -9.6, -9.5]}, "ωB97M-V_log10_chance_per_collision": [0.0, 0.0, 0.0, 0.0], "ωB97M-V_limited_at_300_°C_by": "the reactants' meeting, so this is only a ceiling, and the need to line up can make the real rate far lower"}, "doubts": ["Some of these results are doubtful; see the notes after them."], "notes_on_the_results": {"doubts": ["At 100 °C and 1 bar a complex's free energy in ωB97M-V is 87 kJ/mol under both the free reactants' and the products'. So once collisions have cooled it the pair can be held there, and the products may come far more slowly than this rate, which counts only free reactants."]}, "run_times": ["search over shapes, conformers and spins, with the learned potential OrbMol-v2, 2 runs (28 to 31 atoms): 95 to 116 s each on 16 vCPUs (AMD EPYC, Intel Xeon).", "ωB97X-D3(BJ) relaxations and vibrations, and single points in four functionals, in PySCF, 3 runs (2 to 31 atoms): 22 to 5,162 s each on 16 vCPUs (AMD EPYC).", "search over shapes, conformers and spins, with the learned potential OrbMol-v2, 2 runs (2 to 5 atoms): 8 to 18 s each on 4 vCPUs (AMD EPYC, Intel Xeon).", "ωB97X-D3(BJ) relaxations and vibrations, and single points in four functionals, in PySCF (5 atoms): 186 s on 8 vCPUs (AMD EPYC).", "search for a reaction's path, with the learned potential OrbMol-v2 (33 atoms): 2,190 s on 16 vCPUs (AMD EPYC).", "ωB97X-D3(BJ) single points along a path, in PySCF (33 atoms): 6,651 s on 32 vCPUs (AMD EPYC).", "ωB97X-D3(BJ) relaxation of a complex, its vibrations, and single points in four functionals, in PySCF, 2 runs (33 atoms): 8,868 to 9,836 s each on 32 vCPUs (AMD EPYC)."]}